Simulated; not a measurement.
{"property": "segregation of a dopant, solute or vacancy to a planar fault", "host": "ZnSe", "host_structure": "zinc-blende", "fault": "intrinsic stacking fault on (1 1 1)", "guest": "F on a site of Se, at a charge of +1", "series": ["Guests on sites of Se at the intrinsic stacking fault on (1 1 1) in zinc-blende ZnSe"], "definition": "A segregation energy is that of the cell with the guest at a site, less that with it at the reference, 12.7 Å from the fault's middle. A negative one means that the fault binds the guest. The cell has a uniform background of opposite charge, and no free carriers. The record is for this charge alone, which needn't be the stable one. The fault is polar: in r²SCAN an electron's potential energy steps by +0.013 eV across it, as the height rises towards the cation face. So a positive guest lies 0.013 eV higher anywhere below the fault, until free carriers screen the step. Its energies are shifted to count from the crystal on the other side, with the repeated cell's own field taken out. Every method takes r²SCAN's step, so they agree more than they otherwise would.", "method": "r²SCAN, with plane waves and PAW, in a fixed periodic cell of 192 sites, in which the faults lie 26 Å apart and the guest 13.9 Å from its images. The learned potential PET-MAD, which knows no charge, relaxed 20 starts, with the guest or its neighbours pushed off each site. r²SCAN relaxed every atom, from each ideal site and from a form off it, and from six pushes of the guest or a neighbour, shaken and without symmetry. The plane waves faded out smoothly about a cutoff of 570 eV, with Gaussian smearing of 0.01 eV, and energies are taken to zero width. The k-mesh was 2×2×1, shifted off Γ. The DFT code's search for lower electronic states ran on each final structure, and included magnetic ones. HSE06 and PBEsol repeated the main sites as single points on r²SCAN's structures, at 510 and 510 eV. The structures were scaled by 0.994 for PBEsol, which brings the pure host to that functional's own volume. There is no spin–orbit coupling, and no vibration or temperature. Neighbours are listed out to 2.99 Å, or to 1.22 times the nearest one's distance if that is more.", "known_errors": "No segregation energy has been checked against a measurement. Wider or longer cells moved ten guests' energies by 0.003 eV (3%) on average, and at most by 0.019. A search with about three times the starts, and harder shakes, changed one of 32 cases drawn at random by over 0.01 eV: an interstitial H, by 0.08. None of those guests had a lone pair.", "segregation_energy_on_the_site_nearest_the_fault's_middle_eV": {"r2SCAN": -0.015, "HSE06": -0.011, "PBEsol": -0.012}, "agreement": "The methods agree on the sign. They span 0.004, or 32% of their mean size.", "lowest_site_near_the_fault": {"height_ang": 2.87, "segregation_energy_eV": {"r2SCAN": -0.023, "HSE06": -0.025, "PBEsol": -0.022}}, "sites": [{"height_ang": -0.41, "segregation_energy_eV": {"r2SCAN": -0.015, "HSE06": -0.011, "PBEsol": -0.012}, "r2SCAN": {"without_the_guest": {"stacking": "hexagonal", "neighbours_ang": "4 Zn at 2.457", "bader_charge_e": -0.84}, "neighbours_ang": "2 Zn at 2.016", "move_off_the_site_ang": 0.66, "bader_charge_e": -0.8, "gap_on_a_mesh_that_misses_the_band_edges_eV": 2.45}}, {"height_ang": 2.87, "segregation_energy_eV": {"r2SCAN": -0.023, "HSE06": -0.025, "PBEsol": -0.022}, "r2SCAN": {"without_the_guest": {"stacking": "hexagonal", "neighbours_ang": "4 Zn at 2.455", "bader_charge_e": -0.84}, "neighbours_ang": "2 Zn at 2.013", "move_off_the_site_ang": 0.65, "bader_charge_e": -0.79, "gap_on_a_mesh_that_misses_the_band_edges_eV": 2.47}}, {"height_ang": -3.69, "segregation_energy_eV": {"r2SCAN": 0.008}, "r2SCAN": {"without_the_guest": {"stacking": "cubic", "neighbours_ang": "4 Zn at 2.455", "bader_charge_e": -0.84}, "neighbours_ang": "2 Zn at 2.016", "move_off_the_site_ang": 0.66, "bader_charge_e": -0.8, "gap_on_a_mesh_that_misses_the_band_edges_eV": 2.41}}, {"height_ang": -10.24, "segregation_energy_eV": {"r2SCAN": 0.013}, "r2SCAN": {"without_the_guest": {"stacking": "cubic", "neighbours_ang": "4 Zn at 2.454", "bader_charge_e": -0.84}, "neighbours_ang": "1 Zn at 2.011, 1 Zn at 2.018", "move_off_the_site_ang": 0.64, "bader_charge_e": -0.8, "gap_on_a_mesh_that_misses_the_band_edges_eV": 2.38}}, {"height_ang": 12.69, "role": "the reference", "stands_at_eV": 0.0, "r2SCAN": {"without_the_guest": {"stacking": "cubic", "neighbours_ang": "4 Zn at 2.454", "bader_charge_e": -0.84}, "neighbours_ang": "1 Zn at 2.011, 1 Zn at 2.017", "move_off_the_site_ang": 0.64, "bader_charge_e": -0.8, "gap_on_a_mesh_that_misses_the_band_edges_eV": 2.38}}], "clean_fault_r2SCAN": {"energy_mJ_per_m2": 18.9, "expansion_along_the_normal_ang": 0.024, "volume_for_each_site_ang3": 22.77}, "perfect_crystal_r2SCAN": {"space_group": "F-43m (216)", "unstrained_cell_to_which_the_indices_refer": {"a_ang": 5.667, "b_ang": 5.667, "c_ang": 5.667, "alpha": 90.0, "beta": 90.0, "gamma": 90.0}, "bulk_modulus_at_fixed_shape_and_sites_GPa": 65, "unstrained_gap_eV": 1.88}, "structures_r2SCAN": {"about": "The atoms are those nearest the guest, in Å from it, with z along the fault's normal.", "cell_ang": [[12.021, -6.94, 0.0], [0.0, 13.88, 0.0], [0.0, 0.0, 26.197]], "at_a_height_of_-0.41_ang": ["F 0.000 0.000 0.000", "Zn 1.844 0.657 0.481", "Zn -1.844 0.657 0.481", "Zn 0.000 -0.524 -3.323", "Zn 0.000 -3.350 0.641", "Se 1.978 2.941 -0.375", "Se -1.978 2.941 -0.375", "Se 1.988 0.603 2.916", "Se -1.988 0.603 2.916", "Zn 0.000 -0.513 3.772", "Se -3.872 -0.531 -0.350", "Se 3.872 -0.531 -0.350", "Se 0.000 -2.868 2.967", "Zn 0.000 4.124 0.466", "Se 2.040 0.642 -3.652", "Se -2.039 0.642 -3.652", "Se -2.042 -4.023 -0.381", "Se 2.042 -4.024 -0.381"], "at_the_reference": ["F 0.000 0.000 0.000", "Zn 1.499 -0.865 1.024", "Zn -0.325 0.188 -1.982", "Zn -2.866 -1.139 1.351", "Zn -0.447 3.052 1.351", "Se 3.542 0.279 0.340", "Se 1.530 -3.206 0.340", "Se 1.582 1.408 -2.883", "Se -0.429 -2.074 -2.883", "Se -2.355 1.360 -2.802", "Se 1.486 -0.858 3.508", "Se -2.449 -3.248 0.346", "Se 1.589 3.745 0.346", "Zn 3.600 0.257 -2.114", "Zn 1.578 -3.246 -2.114", "Se -4.484 0.288 0.355", "Se -2.491 3.740 0.355", "Se -2.461 -0.881 3.676", "Se -0.468 2.572 3.676"]}, "run_times": ["r²SCAN relaxation of the perfect crystal, in the DFT code (2 atoms): 9 s on 8 vCPUs (AMD EPYC).", "r²SCAN relaxation of a fault, with single points of it and of the perfect crystal, in the DFT code, 2 runs (16 to 28 atoms): 96 to 167 s each on 16 vCPUs (AMD EPYC).", "a search of a guest's sites and forms on the learned potential PET-MAD (192 atoms): 58 s on 16 vCPUs (Intel Xeon).", "r²SCAN runs of the wide cell without a guest, in the DFT code, 2 runs (192 atoms): 88 to 373 s each on 16 vCPUs (AMD EPYC, AMD EPYC 9755).", "r²SCAN relaxation and single point of a guest at one site, in the DFT code, 40 runs (192 atoms): 935 to 3,647 s each on 16 vCPUs (AMD EPYC, Intel Xeon).", "HSE06 single points on r²SCAN's structures, in the DFT code (192 atoms): 141 s on one H100.", "PBEsol search for the perfect crystal's volume, in the DFT code (2 atoms): 4 s on 8 vCPUs (AMD EPYC).", "PBEsol single points on r²SCAN's structures, in the DFT code, 3 runs (192 atoms): 428 to 881 s each on 16 vCPUs (AMD EPYC 9755, Intel Xeon, Intel Xeon 6975P-C)."]}